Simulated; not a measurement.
{"formula": "La2InSbO7", "space_group": "Imma", "property": "effective masses", "method": {"name": "r²SCAN without spin–orbit coupling or phonons, as the bare bands' conductivity masses, averaged over each edge's carriers at 300 K", "program": "The DFT code and BoltzTraP2 26.3.1", "known_error": "In our tests against HSE06 with spin–orbit coupling, r²SCAN's mean masses were 8% off for the electrons of 12 semiconductors and 13% off for the holes of nine, which were mostly too light."}, "notes": ["A carrier's mass is the harmonic mean over directions.", "The distance to the next band is the least at one k-point, among the states within 0.1 eV of the edge.", "The remaining notes are on the crystal's structure and ground state.", "The gap in r²SCAN is typically 20 to 30% too narrow, by our tests."], "values": {"electron_mass_mₑ": 0.4, "electron_masses_by_direction_mₑ": {"along b": 0.39, "along c": 0.4, "along a": 0.41}, "electron_density_of_states_mass_mₑ": 0.39, "effective_density_of_conduction_states_at_300_K_per_cm3": 6.1e+18, "conduction_bottom_at": "Γ", "distance_to_the_next_conduction_band_eV": 1.8, "hole_mass_mₑ": 1.2, "hole_masses_by_direction_mₑ": {"along a": 0.68, "along b": 1.6, "along c": 3.2}, "hole_density_of_states_mass_mₑ": 1.4, "effective_density_of_valence_states_at_300_K_per_cm3": 4.3e+19, "valence_top_at": "Γ", "distance_to_the_next_valence_band_eV": 0.37}, "structure": {"cell": {"a": 7.546, "b": 7.673, "c": 10.758}, "sites": [["La", "4a", 0, 0, 0], ["La", "4c", 0.25, 0.25, 0.25], ["In", "4d", 0.25, 0.25, 0.75], ["Sb", "4b", 0, 0, 0.5], ["O", "4e", 0, 0.25, 0.1271], ["O", "4e", 0, 0.25, 0.4366], ["O", "4e", 0, 0.25, 0.8459], ["O", "16j", 0.1932, 0.0311, 0.6232]], "relaxed_in": "r²SCAN", "starting_structure": "a guess, made by putting other elements into another crystal's structure, and relaxing or resizing it with learned potentials"}, "ground_state": {"method": "r²SCAN", "program": "dft", "energy_above_hull_meV_per_atom": 0, "magnetic_order": "none"}, "run_times": {"this_property": ["r²SCAN single point with band energies, 6 runs (22 atoms, 3×3×3 k-mesh): from 7 s (bands at 29 k-points) to 24 s (bands at 137 k-points) on 16 vCPUs (AMD EPYC), summing to 1.8 min.", "BoltzTraP2, band interpolation and Boltzmann transport (22 atoms, 4 bands, 341 irreducible k-points): 9 s on 4 vCPUs (Intel Xeon).", "Together these used 29 vCPU-minutes."]}}